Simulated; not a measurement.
{"what": "One F atom of 5 eV hits Si(100)-(2×1), with one F on each dimer atom, along the normal, as an ion from a plasma would", "aimed_at": "point 1 of an evenly scattered sequence", "series": "Other records change one of the energy, the projectile, the angle, the aim and the surface.", "method": "Born–Oppenheimer dynamics on r²SCAN forces from plane-wave PAW DFT in VASP, at a cutoff of 400 eV, with the PAW files Si_GW, H_GW and F_GW_new, the Γ point, Gaussian smearing of 0.08 eV and no dipole correction. Our script moved the atoms by velocity Verlet, with a varying time step. The slab was relaxed in r²SCAN, to forces of 0.02 eV/Å, and starts at rest, with no thermal or zero-point motion. The F arrives as a neutral atom with 5 eV far from the surface, and stands for an ion that has been neutralised on its way in. It starts spin-polarised, and the total spin is free to change. The atoms at the slab's back are on weak springs, with friction and a mass of at least 16 daltons, so that they take up the shock as a deep solid would. Atoms over 6.1 Å to the side of the first contact have a weaker friction, which takes up what would have spread sideways, unless the projectile has touched them or they're off their sites. Spin-polarised states are tried as atoms come loose. They're also tried every 70 steps while a bond is broken. If a trial's state is lower, and the atom or group that gains the moment is loose, that gets the difference back as motion, having been pulled back by too high a state. Otherwise the difference is lost. Whatever comes clear of the slab is taken out of the cell, and its energy is corrected for the rest of its way by calculating it and the slab apart. The run ends 60 fs after the last atom had 1 eV or was on its way out, or at a limit of time or steps. It goes on for up to 510 fs after the hardest collision while a halogen, or a projectile heavier than He, is driven in and most of the energy is potential, since it may then rebound. If a bond has changed, an atom other than H is over 2 Å from its place, or the slab has gained or lost an atom, it's then relaxed with its back held, which is a sudden quench.", "surface": "The slab was cut from the bulk crystal, with 7 atomic layers and an H-capped back. The lowest 2 layers and their H are held. For this impact it was repeated sideways, to 2 times the area and thickened by 2.7 Å of its crystal. The cell is Si₁₄₄F₁₆H₃₂, over 236 Å², and 13.2 Å thick. Here only 64 atoms count as its back, and the rest are free.", "known_errors": "This is one trajectory, and no yield or mean. The first collision changes smoothly with the aim and the energy, but what leaves and what damage stays can change wholly with a shift of a few tenths of an Å, as a real surface's vibrations would bring. The surface is undamaged, where one under a plasma is soon disordered. The electrons stay in their ground state, so an ion's neutralisation energy and any heating of the electrons are left out. Along the part of its path that lies no more than 1 Å outside the slab, Lindhard and Scharff's formula puts the projectile's loss to them at 1.1 eV (21% of its energy), which is only a rough guide for so slow an atom. The usual cells' sizes and frictions were tested with the learned potential NEP89 and a ZBL repulsion, on 780 impacts of Ar at 25 to 75 eV on 13 surfaces, against cells of about 800 to 1,500 atoms, which for the amorphous ones were wider but no deeper. The projectile's fate was the same in 97%, and the energy that it kept differed by a mean 0.4% of the impact's. Where either cell lost an atom off its top, both lost as many in about 70%. The counts of broken bonds differed by 28% of their mean. This sort of impact hasn't been checked against measurements.", "depths": "Depths count down from the host's top, which is the highest atom of its own elements in the slab at rest, outside any loose molecule, and are negative above that. Bonds are judged by distance.", "first_atoms_near_the_line_of_flight_in_r²SCAN": [{"atom": "Si", "depth_Å": 2.46, "off_the_line_by_Å": 1.31, "bonded_to": "4 Si", "its_shortest_bond_Å": 2.37}, {"atom": "Si", "depth_Å": 3.85, "off_the_line_by_Å": 0.63, "bonded_to": "4 Si", "its_shortest_bond_Å": 2.37}, {"atom": "Si", "depth_Å": 5.28, "off_the_line_by_Å": 1.89, "bonded_to": "4 Si", "its_shortest_bond_Å": 2.34}, {"atom": "Si", "depth_Å": 8.01, "off_the_line_by_Å": 1.31, "bonded_to": "4 Si", "its_shortest_bond_Å": 2.34}], "outcome_in_r²SCAN": "The F stays, and once relaxed lies 3.0 Å beneath the host's top, bonded to 2 Si (1.76 to 1.78 Å). Nothing leaves within 280 fs. Once relaxed, atoms of the slab that have moved by over 1 Å: none. The furthest move is 0.62 Å. Bonds between its remaining atoms that are broken: 1 Si–Si. New ones: none.", "the_trajectory_in_r²SCAN": {"fs": 280, "steps": 137, "the_projectile's_greatest_depth_Å": 3.86, "its_closest_approaches_Å": {"F": 2.13, "Si": 1.48}, "falls_to_a_lower_electronic_state": ["0.14 eV at 166 fs"], "greatest_kinetic_energy_of_one_of_the_slab's_atoms_eV": {"Si": {"in_the_trajectory": 1.83, "from_a_head-on_collision_of_two_free_atoms": 4.81}, "F": {"in_the_trajectory": 0.15, "from_a_head-on_collision_of_two_free_atoms": 5.0}}, "where_the_energy_is_at_the_end_eV": {"the_motion_of_all_that_left": 0.0, "the_motion_of_all_that_stayed": 3.54, "potential_energy": 0.57, "taken_up_by_friction": 0.84, "lost_in_changes_of_electronic_state": 0.14, "lost_by_the_total's_error": -0.08}, "some_steps": {"columns": ["fs", "the projectile's depth, Å", "its kinetic energy, eV", "its nearest atom, Å", "the slab's kinetic energy, eV", "the potential energy, eV"], "rows": [[1.2, -3.48, 5.24, "F 2.86", 0.0, -0.24], [9.9, -2.85, 5.26, "F 2.48", 0.01, -0.25], [18.5, -2.22, 5.28, "F 2.21", 0.01, -0.25], [27.0, -1.59, 5.4, "F 2.13", 0.05, -0.4], [35.4, -0.96, 5.92, "F 2.29", 0.14, -1.04], [43.3, -0.32, 6.83, "F 2.63", 0.28, -2.08], [50.8, 0.31, 7.01, "Si 2.47", 0.28, -2.26], [58.3, 0.93, 6.57, "Si 1.94", 0.19, -1.73], [68.8, 1.73, 4.69, "Si 1.50", 0.36, -0.01], [87.8, 2.61, 1.56, "Si 1.49", 2.3, 1.15], [175.2, 3.54, 0.69, "Si 1.65", 3.83, 0.18], [259.2, 3.44, 0.23, "Si 1.51", 3.36, 0.67]]}}, "the_hardest_collision": {"about": "The step with the greatest force on the projectile, before anything had left. Its potential energy counts from the slab at rest and the projectile far away, and is a single point in each method on r²SCAN's structures. ", "fs": 68.8, "depth_Å": 1.73, "nearest_atom": "Si", "distance_Å": 1.5, "r²SCAN_force_eV_per_Å": 9.6, "the_projectile's_kinetic_energy_eV": 4.69, "potential_energy_eV": {"r²SCAN": -0.01, "r²SCAN+rVV10": -0.12, "PBEsol": -0.87, "RPBE": 0.17}, "the_methods'_spread": "1.04 eV, which is 21% of the impact's energy"}, "starting_structure": {"about": "36 atoms at and beneath the first contact, relaxed in r²SCAN. All places are in Cartesian Å, with x and y from the aim, and z from the host's top. The line of flight crosses x = y = 0 at z = 3.50.", "cell": [[10.872, 10.872, 0.0], [-10.872, 10.872, 0.0], [0.0, 0.0, 27.2]], "r²SCAN_gap_on_these_k-points_eV": 1.16, "atoms": ["F -2.00 1.12 1.52", "F 0.72 3.84 1.52", "F -4.72 -1.60 1.52", "F 0.96 -1.85 1.51", "F 3.68 0.87 1.51", "F -1.75 -4.56 1.51", "Si 1.35 -2.23 0.00", "Si -2.38 1.50 0.00", "Si 4.07 0.49 0.00", "Si 0.34 4.22 0.00", "Si 3.06 -3.94 0.00", "Si -1.37 -4.94 0.00", "Si -4.09 3.21 0.00", "Si -5.09 -1.22 0.00", "Si -0.57 2.41 -1.19", "Si -3.29 -0.31 -1.19", "Si 2.26 -0.42 -1.20", "Si -0.45 -3.14 -1.20", "Si 4.98 2.30 -1.20", "Si 2.15 5.13 -1.20", "Si 0.85 1.00 -2.46", "Si -1.87 -1.72 -2.46", "Si 3.56 3.71 -2.46", "Si 3.57 -1.73 -2.67", "Si -1.87 3.71 -2.67", "Si 0.85 -4.44 -2.67", "Si -4.59 0.99 -2.67", "Si -0.51 -0.37 -3.85", "Si 2.21 2.35 -3.85", "Si -3.23 -3.08 -3.85", "Si 2.21 -3.08 -4.00", "Si -3.23 2.35 -4.00", "Si 0.83 -1.70 -5.28", "Si -1.84 0.97 -5.28", "Si 3.55 1.02 -5.28", "Si 0.88 3.69 -5.28"]}, "run_times": ["r²SCAN relaxation in VASP (192 atoms): 1,748 s on 32 vCPUs (AMD EPYC).", "single points of a free atom or molecule in VASP, in several spin states (r²SCAN) (1 atoms): 80 s on 16 vCPUs (AMD EPYC).", "a leg of a r²SCAN trajectory in VASP, 6 runs (193 atoms): 7,312 to 9,816 s each on 32 vCPUs (AMD EPYC).", "r²SCAN relaxation in VASP, after an impact (193 atoms): 2,546 s on 32 vCPUs (AMD EPYC).", "single points in VASP (r²SCAN, r²SCAN+rVV10, PBEsol, RPBE), 3 runs (192 to 193 atoms): 516 to 603 s each on 32 vCPUs (AMD EPYC, Intel Xeon).", "single points of a free atom or molecule in VASP, in several spin states (r²SCAN, r²SCAN+rVV10, PBEsol, RPBE) (1 atoms): 267 s on 16 vCPUs (AMD EPYC).", "single point in VASP (r²SCAN), 2 runs (192 to 193 atoms): 902 to 1,005 s each on 32 vCPUs (AMD EPYC).", "r²SCAN single point in VASP, with Bader's charges by critic2 (192 atoms): 302 s on 32 vCPUs (Intel Xeon)."]}